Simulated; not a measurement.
{"formula": "La2Ni4In3", "space_group": "Cmce", "property": "Bader charges", "method": {"name": "r²SCAN, with Bader's analysis of the density", "program": "our DFT code", "known_error": "In our tests on over 100 crystals, our DFT code's and VASP's mean charges of an element differed by 0.01 e in the median, and by about 0.3 e at most, in perchlorates, where our DFT code's match a calculation with all the electrons."}, "notes": ["Sites are numbered by element in the order of the structure's list, and are given only where an element's atoms differ by 0.05 e or more.", "A Bader charge is not an oxidation state: in a salt it's usually smaller, and in an alloy it also counts how the atoms share the space.", "Our own script averages the atoms' charges, and gives any maximum of the density on a bond between two like atoms of a non-metal or metalloid to those atoms.", "Electrons between the atoms, as in an electride, count as an atom's unless the density has a maximum there."], "structure": {"cell": {"a": 6.187, "b": 16.948, "c": 6.607}, "sites": [["La", "8f", 0, 0.1028, 0.4325], ["Ni", "8e", 0.25, 0.4176, 0.25], ["Ni", "8f", 0, 0.1592, 0.0015], ["In", "4a", 0, 0, 0], ["In", "8e", 0.25, 0.2589, 0.25]], "relaxed_in": "r²SCAN", "starting_structure": "a guess, made by putting other elements into a known structure and scaling its cell"}, "values": {"mean_charges_e": {"La": 1.29, "Ni": -0.59, "In": -0.07}, "charges_of_unlike_sites_e": {"In1": -0.17, "In2": -0.02}, "mean_basin_volumes_Å3": {"La": 22.0, "Ni": 16.3, "In": 21.4}}, "ground_state": {"method": "r²SCAN", "program": "our DFT code", "energy_above_hull_meV_per_atom": 65, "magnetic_order": "none"}, "run_times": {"this_property": ["Our DFT code, r²SCAN single point with Bader charges (18 atoms, 270 k-points): 36 s on 16 vCPUs (Intel Xeon)."]}}